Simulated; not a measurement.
{"series": "Adsorption of trimethylsilyl compounds, Me3SiX, on fluorinated α-Al₂O₃(0001), with 15.3 bridging F per nm², beyond DFT", "what_changes": "the group X", "about": "These values are gathered from the members' own records, and the series may have further members that aren't given here. A pair of members is compared in the methods that have both. The methods disagree on it if two put it in opposite orders, each by more than any stated margin, and it's otherwise too close to tell if one is within that margin. Signs are counted likewise. A percentage is null where the mean size is within the margin. Agreement between methods doesn't show that they're right.", "quantities": [{"quantity": "adsorption energy, in eV", "methods_and_checks": ["Plane-wave PAW DFT, with one adsorbate in a periodic slab's cell. A learned potential proposed the poses, r²SCAN+rVV10 relaxed the best, and the other functionals took its lowest structure, which they relaxed again on metals and left as it was elsewhere, so another form may be lower in them. Each value is for the lowest structure found in which the adsorbate stays whole, counted from the clean slab and the free adsorbate, and is negative for binding. A member that reacted in every start, or in effect in its lowest structure, is missing. Reactions weren't searched for and no barrier was calculated, so a member with no remark on a lower product may be only metastable too. Members can also differ in their cell, as each one's coverage shows, and unlike surfaces in their slab's thickness and in how fully they're ended. The methods beyond DFT are single points on r²SCAN+rVV10's structures. The RPA takes the whole slab and PBEsol's orbitals, and rSE adds renormalised single excitations. A CCSD(T)-corrected value is RPA+rSE's on the slab, or failing that r²SCAN+rVV10's, plus CCSD(T)'s difference from it on a capped cluster."], "members": [{"member": "SiMe3Cl", "note": "0.7 per nm²; no bond to the surface; in r²SCAN+rVV10 its class is unchecked against measurements; in RPA+rSE its class is unchecked against measurements", "RPA+rSE": -0.27, "RPA": -0.21, "r²SCAN+rVV10": -0.32, "rev-vdW-DF2": -0.29, "RPBE-D3": -0.34, "HSE06-D3": -0.43, "ωB97M-V": -0.36}, {"member": "SiMe3(OMe)", "note": "0.7 per nm²; no bond to the surface; in r²SCAN+rVV10 its class is unchecked against measurements; in RPA+rSE its class is unchecked against measurements", "RPA+rSE": -0.35, "RPA": -0.26, "r²SCAN+rVV10": -0.42, "rev-vdW-DF2": -0.36, "RPBE-D3": -0.42, "HSE06-D3": -0.5, "ωB97M-V": -0.45}, {"member": "SiMe3(NMe2)", "note": "0.7 per nm²; no bond to the surface; in r²SCAN+rVV10 its class is unchecked against measurements; in RPA+rSE its class is unchecked against measurements", "RPA+rSE": -0.41, "RPA": -0.3, "r²SCAN+rVV10": -0.49, "rev-vdW-DF2": -0.42, "RPBE-D3": -0.49, "HSE06-D3": -0.58, "ωB97M-V": -0.54}], "agreement": {"margin": 0.05, "all methods": {"on_each_member's_sign": {"agree": 3, "disagree": 0}, "on_each_pair's_order": {"agree": 1, "disagree": 0, "too_close_to_tell": 2}}, "RPA against RPA+rSE": {"on_each_member's_sign": {"agree": 3, "disagree": 0}, "on_each_pair's_order": {"agree": 1, "disagree": 0, "too_close_to_tell": 2}, "mean_difference": 0.0867, "mean_absolute_difference_as_percent_of_the_mean_size": 25.2, "mean_absolute_difference_in_changes_between_members_as_percent_of_their_mean_size": 35.7}, "r²SCAN+rVV10 against RPA+rSE": {"on_each_member's_sign": {"agree": 3, "disagree": 0}, "on_each_pair's_order": {"agree": 3, "disagree": 0}, "mean_difference": -0.0667, "mean_absolute_difference_as_percent_of_the_mean_size": 19.4, "mean_absolute_difference_in_changes_between_members_as_percent_of_their_mean_size": 21.4}, "rev-vdW-DF2 against RPA+rSE": {"on_each_member's_sign": {"agree": 3, "disagree": 0}, "on_each_pair's_order": {"agree": 3, "disagree": 0}, "mean_difference": -0.0133, "mean_absolute_difference_as_percent_of_the_mean_size": 3.9, "mean_absolute_difference_in_changes_between_members_as_percent_of_their_mean_size": 7.1}, "RPBE-D3 against RPA+rSE": {"on_each_member's_sign": {"agree": 3, "disagree": 0}, "on_each_pair's_order": {"agree": 3, "disagree": 0}, "mean_difference": -0.0733, "mean_absolute_difference_as_percent_of_the_mean_size": 21.4, "mean_absolute_difference_in_changes_between_members_as_percent_of_their_mean_size": 7.1}, "HSE06-D3 against RPA+rSE": {"on_each_member's_sign": {"agree": 3, "disagree": 0}, "on_each_pair's_order": {"agree": 3, "disagree": 0}, "mean_difference": -0.16, "mean_absolute_difference_as_percent_of_the_mean_size": 46.6, "mean_absolute_difference_in_changes_between_members_as_percent_of_their_mean_size": 14.3}, "ωB97M-V against RPA+rSE": {"on_each_member's_sign": {"agree": 3, "disagree": 0}, "on_each_pair's_order": {"agree": 3, "disagree": 0}, "mean_difference": -0.107, "mean_absolute_difference_as_percent_of_the_mean_size": 31.1, "mean_absolute_difference_in_changes_between_members_as_percent_of_their_mean_size": 28.6}}}]}